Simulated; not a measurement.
{"material": "I4mm Pb₂ZrTiO₆(110) [perovskite (100)] on F-43m GaAs(100)", "family": "junctions of semiconductors and insulators", "design": {"substrate": "GaAs", "film": "Pb2ZrTiO6", "fit": 1}, "method": "One abrupt interface between two stoichiometric slabs in vacuum, at 0 K, with the film strained to the substrate. Indices are on the axes of each space group's standard setting. Each crystal was relaxed beforehand in r²SCAN+rVV10 in VASP. The learned potential PET-MAD ranked its faces and endings, and with D3 chose the arrangement, and but for magnetic metals and some other magnets set the film's thinning and inner displacements and each slab's far face, which DFT holds as they are. r²SCAN+rVV10 in our DFT code (PAW, 480 eV, dipole correction) relaxed up to 6 Å on each side of the interface, and the same atoms of each slab alone, for up to three pairs of endings. The values are those of the pair with the highest work of separation less the cost of its two cuts, which is the potential's less what the bare slabs gain in DFT. Band edges are those of the unstrained bulk crystals in HSE06, plus any spin–orbit shift, lined up by the atoms' potentials in each slab's middle, and followed to the interface along any field there. The spin–orbit shifts of Pb₂ZrTiO₆ are HSE06's own, on that build. They're how far the whole zone's edges move, against the mean potential, when the coupling is turned on. The spin–orbit shifts of GaAs are from r²SCAN in VASP.", "check_against_measurements": {"summary": "The valence offsets were compared with published measurements on 103 pairs, whatever face was measured, and the conduction offsets on 40, many of them derived from measured gaps. They were 0.91 and 0.93 eV off (root mean square). Half of the valence offsets were within 0.38 eV, but 19 missed by over 1 eV, and the worst by 3.9 eV. Sorted afterwards, those with a face that is said to be made neutral by a partly filled plane, or with a warning of a field, did no better than predicting no change, and those with a gap of over 6 eV were about 1.2 eV off. The work and the dipole are unchecked. About a fifth of the library was added after this comparison: most of its magnets, ordered alloys and semimetals, every crystal of over 24 atoms, and those with Pr, Nd or a noble gas.", "properties": {"valence offset": {"bar": "missed, with a mean error in a change of 0.92 eV, against a bar of 0.35 and 1.76 for predicting no change", "least_change_taken_as_resolved": "0.95 eV"}, "conduction offset": {"bar": "missed, with a mean error in a change of 0.70 eV, against a bar of 0.35 and 1.42 for predicting no change", "least_change_taken_as_resolved": "0.95 eV"}}}, "known_limit": "Our DFT code often warns that a k-mesh, which is shifted off Γ, lacks the crystal's symmetry. For 107 bulk crystals with that warning, the HSE06 gaps were within 0.1 eV of VASP's. Its effect on the slabs is untested.", "warnings": ["Pb₂ZrTiO₆ is a small ordered cell, which stands for a crystal whose mixed atoms are usually disordered. Its gap and band edges may differ from a random one's by a few tenths of an eV.", "Nothing tests how far the two crystals would react in time, or whether this interface could be grown. Other faces, endings or oxygen contents can give very different values."], "caution": "Some of these results are doubtful; see the notes after them.", "substrate": {"formula": "GaAs", "space_group": "F-43m", "lattice_lengths_A": [5.65, 5.65, 5.65], "face": "(100)", "cells_in_the_ending": 2, "outer_planes_before_relaxing": "Ga, As₂ at 1.4 Å, Ga₂ at 2.8 Å", "on_the_relaxed_bare_face": "each element's outermost atom lies at a depth of 0.0 Å for Ga and 0.1 Å for As", "hse06_gap_eV": 1.31, "r2scan_rvv10_gap_without_spin_orbit_coupling_eV": 1.02, "spin_orbit_coupling_included": true, "bare_ionisation_energy_eV": 4.86, "bare_electron_affinity_eV": 3.55}, "film": {"formula": "Pb2ZrTiO6", "space_group": "I4mm", "lattice_lengths_A": [5.683, 5.683, 8.287], "face": "(110)", "cells_in_the_ending": 1, "outer_planes_before_relaxing": "ZrTiO₄, Pb₂O₂ at 2.0 Å", "on_the_relaxed_bare_face": "each element's outermost atom lies at a depth of 0.0 Å for O, 0.1 Å for Zr, 0.2 Å for Ti and 1.8 Å for Pb", "note": "The lattice lengths are the unstrained crystal's, and the bare levels the strained film's.", "hse06_gap_eV": 3.11, "r2scan_rvv10_gap_without_spin_orbit_coupling_eV": 2.58, "spin_orbit_coupling_included": true, "bare_ionisation_energy_eV": 5.67, "bare_electron_affinity_eV": 2.56}, "fit": "1 cell of Pb₂ZrTiO₆(110) on 2 of GaAs(100), with [1-1-1] along [001], in 31.9 Å² and 82 atoms; the film is strained by −0.6% and −3.6% in the plane and +2.5% along its normal", "values": {"valence_offset_eV": -1.85, "conduction_offset_eV": -0.04, "work_of_separation_J_per_m2": 1.24, "shortest_distance_across_A": 1.89, "interface_dipole_eV": -1.03, "alignment": "between types I and II, as the two conduction edges are nearly level"}, "standard_errors": {"valence_offset_eV": 0.05, "conduction_offset_eV": 0.05, "interface_dipole_eV": 0.05}, "definitions": {"valence_offset_eV": "The film's valence edge less the substrate's.", "conduction_offset_eV": "The film's conduction edge less the substrate's.", "work_of_separation_J_per_m2": "The energy to part the interface into two relaxed slabs, with the film still strained.", "shortest_distance_across_A": "The shortest distance between an atom of the substrate and one of the film.", "interface_dipole_eV": "How far joining raises the film's levels against the substrate's, from where a common vacuum level puts them.", "standard_errors": "Rough allowances for tied endings, a field in a slab, charge in r²SCAN's bands or a semimetal's gap on the k-mesh. They aren't statistical, and leave out the method's own error."}, "search": ["the learned potential PET-MAD, with D3's dispersion, relaxed 64 placings of 4 pairs of endings, and has a work of separation of 1.22 J/m² for this one", "GaAs(100) is made neutral by a partly filled outer plane, and ends, before relaxing and in 2 cells of its face, in Ga, As₂ at 1.4 Å, Ga₂ at 2.8 Å", "Pb₂ZrTiO₆ ends, before relaxing and in one cell of its face, in ZrTiO₄, Pb₂O₂ at 2.0 Å", "Pb₂ZrTiO₆'s indices are on its ordered cell's axes, and its (110) is the (100) face of its parent perovskite"], "other_endings": null, "bonding": "shortest distance across 1.89 Å (O–Ga, the film's atom first); contacts within 1.17 times their covalent radii and 0.7 Å of both atoms' shortest: O–Ga 3.1 per nm² at 1.89 Å, Zr–As 3.1 per nm² at 2.89 Å, Ti–As 3.1 per nm² at 2.94 Å", "structure": {"cell_A": [[3.995, 3.995, 0.0], [-3.995, 3.995, 0.0], [0.0, 0.0, 56.0]], "symbols": "Ga As As Ga Ga As As Ga Ga As As Ga Ga As As Ga Ga As As Ga Ga As As Ga Ga As As Ga Ga As As Ga O Pb Pb O Zr Ti O O O O O Pb Pb O Zr Ti O O O O O Pb Pb O Zr Ti O O O O O Pb Pb O Zr Ti O O O O O Pb Pb O Zr Ti O O O O", "substrate_atoms": 32, "positions_from_the_learned_potential_A": [[-3.99, 3.99, 7.39], [-0.0, 5.7, 7.48], [-0.01, 2.29, 7.48], [1.99, 2.0, 8.99], [1.99, 5.99, 8.99], [-2.0, 3.99, 10.44], [2.0, 3.99, 10.44], [0.0, 0.0, 11.85], [-0.0, 3.99, 11.85], [-0.0, 5.99, 13.26], [-0.0, 2.0, 13.26], [2.0, 2.0, 14.67], [-2.0, 2.0, 14.67], [-2.0, 3.99, 16.08], [2.0, 3.99, 16.08], [0.0, 0.0, 17.5], [-0.0, 3.99, 17.5], [-0.0, 5.99, 18.91], [-0.0, 2.0, 18.91], [2.0, 2.0, 20.32], [-2.0, 2.0, 20.32], [-2.0, 3.99, 21.73], [2.0, 3.99, 21.73], [0.0, 0.0, 23.16], [-0.0, 4.0, 23.14], [-0.0, 5.97, 24.55], [-0.0, 2.02, 24.55], [2.0, 2.02, 25.98], [1.99, 5.96, 25.98], [-2.28, 3.99, 27.37], [2.28, 3.99, 27.44], [0.01, 3.99, 28.03], [-1.93, 3.59, 48.61], [0.29, 6.1, 48.6], [0.06, 2.37, 48.58], [1.6, 4.18, 48.5], [-2.05, 4.09, 46.62], [1.98, 4.07, 46.66], [-1.74, 6.08, 46.74], [1.37, 5.94, 46.52], [-0.17, 0.4, 46.71], [-0.07, 3.49, 46.55], [1.79, 3.94, 44.62], [0.04, 2.23, 44.52], [0.12, 6.13, 44.48], [-2.12, 3.9, 44.51], [1.97, 4.06, 42.52], [-2.01, 4.06, 42.52], [1.82, 6.04, 42.51], [1.8, 1.91, 42.5], [-0.16, 3.91, 42.51], [-0.04, 7.85, 42.5], [-2.14, 3.9, 40.5], [0.12, 6.22, 40.5], [0.12, 2.23, 40.42], [1.84, 3.91, 40.4], [-2.02, 4.06, 38.4], [1.99, 4.06, 38.4], [1.82, 2.05, 38.39], [1.8, 5.91, 38.38], [3.83, 3.91, 38.39], [-0.04, 3.85, 38.39], [1.85, 3.9, 36.39], [0.12, 2.23, 36.39], [0.12, 6.23, 36.3], [-2.15, 3.91, 36.28], [1.98, 4.06, 34.32], [-1.99, 4.07, 34.3], [1.63, 6.05, 34.3], [-1.92, 5.92, 34.28], [-0.14, 3.72, 34.39], [-0.01, 0.14, 34.17], [-1.91, 3.93, 32.3], [0.1, 6.11, 32.26], [0.02, 2.14, 32.22], [1.64, 4.02, 32.23], [-2.1, 4.09, 30.26], [2.03, 4.08, 30.37], [1.83, 2.1, 30.37], [1.92, 5.94, 30.35], [3.85, 3.97, 30.5], [-0.02, 4.04, 29.91]], "relaxed_positions_A": [[-3.99, 3.99, 7.39], [-0.0, 5.7, 7.48], [-0.01, 2.29, 7.48], [1.99, 2.0, 8.99], [1.99, 5.99, 8.99], [-2.0, 3.99, 10.44], [2.0, 3.99, 10.44], [0.0, 0.0, 11.85], [0.0, 3.99, 11.85], [0.0, 5.99, 13.26], [0.0, 2.0, 13.26], [2.0, 2.0, 14.67], [-2.0, 2.0, 14.67], [-2.0, 3.99, 16.08], [2.0, 3.99, 16.08], [0.0, 0.0, 17.5], [0.0, 3.99, 17.5], [0.0, 5.99, 18.91], [0.0, 2.0, 18.91], [2.0, 2.0, 20.32], [-2.0, 2.0, 20.32], [-2.0, 3.99, 21.73], [2.0, 3.99, 21.73], [0.0, -0.0, 23.15], [-0.0, 3.99, 23.13], [0.01, 5.97, 24.55], [0.01, 2.01, 24.55], [2.01, 2.02, 25.97], [2.0, 5.96, 25.97], [-2.25, 3.99, 27.37], [2.29, 3.99, 27.46], [0.02, 3.99, 28.05], [-1.95, 3.59, 48.62], [0.27, 6.1, 48.61], [0.04, 2.37, 48.59], [1.58, 4.18, 48.52], [-2.07, 4.09, 46.63], [1.96, 4.07, 46.67], [-1.76, 6.08, 46.76], [1.36, 5.94, 46.53], [-0.19, 0.4, 46.73], [-0.09, 3.49, 46.56], [1.77, 3.94, 44.63], [0.02, 2.23, 44.53], [0.11, 6.13, 44.49], [-2.14, 3.9, 44.52], [1.96, 4.06, 42.53], [-2.02, 4.06, 42.53], [1.8, 6.04, 42.52], [1.78, 1.91, 42.51], [-0.18, 3.91, 42.52], [-0.05, 7.85, 42.52], [-2.16, 3.9, 40.52], [0.1, 6.23, 40.52], [0.1, 2.23, 40.43], [1.83, 3.91, 40.41], [-2.04, 4.06, 38.41], [1.97, 4.06, 38.41], [1.8, 2.05, 38.4], [1.78, 5.91, 38.4], [3.82, 3.91, 38.41], [-0.05, 3.86, 38.4], [1.84, 3.9, 36.4], [0.1, 2.23, 36.4], [0.1, 6.23, 36.32], [-2.17, 3.91, 36.29], [1.97, 4.06, 34.33], [-2.0, 4.06, 34.3], [1.61, 6.05, 34.31], [-1.89, 5.93, 34.31], [-0.15, 3.7, 34.42], [-0.02, 0.17, 34.18], [-1.9, 3.95, 32.31], [0.05, 6.09, 32.26], [-0.02, 2.13, 32.22], [1.62, 4.02, 32.24], [-2.12, 4.09, 30.26], [2.0, 4.07, 30.38], [1.82, 2.1, 30.37], [1.91, 5.95, 30.37], [3.83, 3.99, 30.55], [-0.04, 4.06, 29.94]], "largest_force_eV_per_A": 0.011}, "notes_on_the_results": {"warnings": ["GaAs's bare levels, and so the dipole, are those of its partly filled plane, and may be far from a real surface's. So may the line-up, where the crystals hardly bond.", "The slab of Pb₂ZrTiO₆ carries a field, by which its levels are put 0.34 eV higher at the interface than in its middle. The values are less sure for that.", "In the joined cell, through much of the slab of Pb₂ZrTiO₆, some distances between neighbours have changed by about 0.3 Å beyond any strain, so it may no longer have the structure that is named.", "The comparison with measurements had no search of the whole zone, and took every spin–orbit shift from r²SCAN, so it doesn't test how the edges of Pb₂ZrTiO₆ are found here."], "why_null": "Values of other_endings that aren't known to be sound are left out."}, "run_times": ["structure search with the learned potential PET-MAD and D3 (82 atoms): 391 s on 16 vCPUs (AMD EPYC).", "r²SCAN+rVV10 potentials and edges of a bulk crystal in our DFT code, 2 runs (2 to 10 atoms): 7 to 9 s each on 16 vCPUs (AMD EPYC, Intel Xeon).", "HSE06 band edges of a bulk crystal in our DFT code, 2 runs (2 to 10 atoms): 11 to 39 s each on 16 vCPUs (Intel Xeon).", "r²SCAN+rVV10 relaxation of a slab in our DFT code, 7 runs (32 to 82 atoms): 47 to 824 s each on 16 vCPUs (Intel Xeon).", "r²SCAN+rVV10 single point of a slab in our DFT code, 7 runs (32 to 82 atoms): 19 to 116 s each on 16 vCPUs (AMD EPYC, Intel Xeon).", "HSE06 band edges of GaAs, at listed points and over the zone, in our DFT code (2 atoms): 12 s on 16 vCPUs (AMD EPYC).", "HSE06 band edges of Pb₂ZrTiO₆, at listed points and over the zone, in our DFT code (10 atoms): 21 s on 16 vCPUs (AMD EPYC).", "HSE06 band edges of Pb₂ZrTiO₆ over the zone, without and with spin–orbit coupling, each started from r²SCAN, in our DFT code (10 atoms): 351 s on 16 vCPUs (Intel Xeon)."]}